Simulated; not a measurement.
{"subject": "Diffusion of H along the Σ5 (310)[001] symmetric tilt boundary of Ag (fcc)", "series": ["Solutes and the host's own atoms diffusing along the Σ5 (310)[001] symmetric tilt boundary of Ag (fcc), in which the moving element changes", "Diffusion of H along grain boundaries of Ag (fcc), in which the boundary changes", "Diffusion of H along the Σ5 (310)[001] symmetric tilt boundary of metals, in which the host changes"], "method": "Plane-wave PAW r²SCAN, at a cutoff of 510 eV, with no spin–orbit coupling, zero-point energy, tunnelling or entropy. The periodic cell has 160 sites and one defect, 10.5 Å from its images. Its size is fixed, as are the atoms at its second boundary, 13.4 Å away. The perfect crystal's cell has 108 sites, and meshes that are about as dense. A learned potential proposed the defect's forms and the hops between them, some of several atoms at once, within about 4.5 Å of the boundary. An optimiser of ours then relaxed on r²SCAN's forces the forms that might be lowest, and the forms and saddles of the lowest routes, aiming at 0.03 eV/Å, on 4 k-points and with a Gaussian smearing of 0.25 eV. Those runs had no spin. Each relaxed hop was traced from end to end, in steps that move no atom by more than about 0.7 Å, so a short one may have no points but its ends and its top. No frequencies were calculated. Each energy is a single point on 19 k-points, with a search for lower electronic states, extrapolated from a smearing of 0.15 eV. There the program solves a few k-points and interpolates to the rest, and the search's trials take a coarser mesh. The other methods are such single points on r²SCAN's deciding structures, on 19 k-points, scaled to their own volume of Ag: PBEsol (480 eV, lengths × 0.9869) and RPBE (480 eV, lengths × 1.0255). Lengths, charges and moments are r²SCAN's. A route is a chain of hops that carries H on without end, at least partly along the named direction, and its migration barrier is its highest point over that defect's lowest form. Each activation energy counts from the lowest state in its own cell, so where the boundary binds the mover it can have a higher one than the crystal and still carry more. An activation energy adds the cost of forming that defect from the lowest state of H in the same cell, with the host's atoms taken from or given to the perfect crystal. H was made to travel only as an interstitial.", "known_errors": "In random cases without a gap, a second search, twice as hard and on another potential, changed the easiest direction's value by 0.03 eV on average (2% of the mean value), and by over 0.1 eV in 4 of 32, and the other direction's by 0.02 eV on average (1% of the mean value), and by over 0.1 eV in 3 of 32. In tests, mostly of metals' grain boundaries, a new search in a cell of about twice the area changed the easiest direction's value by 0.15 eV on average (8% of the mean value), and by over 0.1 eV in 7 of 12, and the other direction's by 0.13 eV on average (6% of the mean value), and by over 0.1 eV in 3 of 11. One ordered boundary or interface at 0 K isn't a real one, which is more disordered and has many routes.", "lab_check": "This sort missed its lab check, of activation energies in metals. Differences between guests in one metal were off by 0.41 eV, or 148% of their measured size. Differences between metals' self-diffusion were off by 0.50 eV, or 54% of their measured size. Most guests' measurements are of the triple product, which includes segregation, and were compared with the route's top over the guest in the perfect crystal. The median of three of our higher-energy boundaries stood for a polycrystal. Each was taken in its easiest direction, though a real polycrystal needs the harder ones too.", "clean_boundary": {"method": "r²SCAN", "crystal": "fcc", "sigma": 5, "disorientation_deg": 36.87, "energy_J_m2": 0.552, "excess_volume_A": 0.39, "work_of_separation_J_m2": 1.64, "roomiest_hole_radius_A": 2.33, "roomiest_hole_radius_in_the_bulk_A": 2.05, "repeat_in_coincidence_cells": 1, "found_by": "A search of 2,665 trials on interatomic potentials, ranked by the learned PET-MAD, varied the grains' slide, the boundary's number of atoms and its repeat, at the crystal's composition. r²SCAN relaxed the lowest candidates, and this is the lowest of those that ended soundly, or the simplest that ties with it."}, "in_the_perfect_crystal": [{"defect": "H on a site", "searched": {"PET-MAD": {"starts": 5, "forms": 1}, "r²SCAN": {"forms": 1}}, "forms": [{"form": "A", "H": {"neighbours_A": {"Ag": [1.87, 1.88, 1.89]}, "next_atom_beyond_those_A": 3.26, "Voronoi_volume_A3": 14.9, "from_the_nearest_Ag_site_A": 1.53, "Bader_charge_e": -0.19}, "over_the_lowest_form_eV": {"r²SCAN": 0.0}}], "lowest_form_over_the_lowest_state_of_H_here_eV": {"r²SCAN": 0.67, "PBEsol": 0.86, "RPBE": 0.51}}, {"defect": "H as an interstitial", "searched": {"PET-MAD": {"starts": 23, "forms": 2, "paths": 8}, "r²SCAN": {"forms": 2, "paths": 1}}, "forms": [{"form": "A", "H": {"neighbours_A": {"Ag": [2.09, 2.09, 2.09, 2.09, 2.1, 2.1]}, "next_atom_beyond_those_A": 3.57, "Voronoi_volume_A3": 9.2, "Bader_charge_e": -0.21}, "over_the_lowest_form_eV": {"r²SCAN": 0.0}}, {"form": "B", "H": {"neighbours_A": {"Ag": [1.87, 1.88, 1.88, 1.88]}, "next_atom_beyond_those_A": 3.42, "Voronoi_volume_A3": 10.4, "Bader_charge_e": -0.2}, "over_the_lowest_form_eV": {"r²SCAN": 0.06}}], "lowest_form_over_the_lowest_state_of_H_here_eV": {"r²SCAN": 0.0, "PBEsol": 0.0, "RPBE": 0.0}, "main_hops": [{"hop": 1, "between_forms": ["A", "B"], "atoms_that_move_A": [["H", 1.78]], "H_at_the_top": {"neighbours_A": {"Ag": [1.81, 1.81, 1.81]}, "next_atom_beyond_those_A": 2.49, "Voronoi_volume_A3": 10.2, "Bader_charge_e": -0.18}, "top_over_its_two_ends_eV": {"r²SCAN": [0.18, 0.11]}, "top_over_the_lowest_form_eV": {"r²SCAN": 0.18}}], "lowest_route_in_any_direction": {"hops_in_a_repeat": 2, "repeat_A": 2.9, "highest_hop": 1, "migration_barrier_eV": {"r²SCAN": 0.18, "PBEsol": 0.25, "RPBE": 0.14}}}], "at_the_boundary": [{"defect": "H on a site", "searched": {"PET-MAD": {"starts": 24, "forms": 11}, "r²SCAN": {"forms": 3}}, "forms": [{"form": "A", "H": {"height_A": 0.5, "neighbours_A": {"Ag": [1.91, 1.94, 2.05]}, "next_atom_beyond_those_A": 2.62, "Voronoi_volume_A3": 14.1, "from_the_nearest_Ag_site_A": 1.58, "Bader_charge_e": -0.23}, "over_the_lowest_form_eV": {"r²SCAN": 0.0}}, {"form": "B", "H": {"height_A": 1.38, "neighbours_A": {"Ag": [1.91, 1.93, 1.94]}, "next_atom_beyond_those_A": 2.81, "Voronoi_volume_A3": 14.9, "from_the_nearest_Ag_site_A": 1.57, "Bader_charge_e": -0.23}, "over_the_lowest_form_eV": {"r²SCAN": 0.01}}], "lowest_form_over_the_lowest_state_of_H_here_eV": {"r²SCAN": 0.46, "PBEsol": 0.55, "RPBE": 0.35}}, {"defect": "H as an interstitial", "searched": {"PET-MAD": {"starts": 66, "forms": 21, "paths": 365}, "r²SCAN": {"forms": 9, "paths": 6, "further_tops_looked_at": 20}}, "forms": [{"form": "A", "H": {"height_A": 0.0, "neighbours_A": {"Ag": [1.89, 1.9, 1.99]}, "next_atom_beyond_those_A": 2.43, "Voronoi_volume_A3": 10.8, "Bader_charge_e": -0.21}, "over_the_lowest_form_eV": {"r²SCAN": 0.0}}, {"form": "B", "H": {"height_A": 0.01, "neighbours_A": {"Ag": [2.02, 2.03, 2.04, 2.04, 2.1]}, "next_atom_beyond_those_A": 3.41, "Voronoi_volume_A3": 11.0, "Bader_charge_e": -0.22}, "over_the_lowest_form_eV": {"r²SCAN": 0.0}}, {"form": "C", "H": {"height_A": 0.02, "neighbours_A": {"Ag": [1.85, 1.85, 1.87]}, "next_atom_beyond_those_A": 3.1, "Voronoi_volume_A3": 13.1, "Bader_charge_e": -0.2}, "over_the_lowest_form_eV": {"r²SCAN": 0.02}}, {"form": "D", "H": {"height_A": 1.17, "neighbours_A": {"Ag": [1.96, 2.02, 2.02, 2.08, 2.57]}, "next_atom_beyond_those_A": 3.27, "Voronoi_volume_A3": 12.0, "Bader_charge_e": -0.22}, "over_the_lowest_form_eV": {"r²SCAN": 0.04}}, {"form": "E", "H": {"height_A": 0.64, "neighbours_A": {"Ag": [1.94, 1.99, 2.02, 2.21]}, "next_atom_beyond_those_A": 2.6, "Voronoi_volume_A3": 11.1, "Bader_charge_e": -0.21}, "over_the_lowest_form_eV": {"r²SCAN": 0.06}}, {"form": "F", "H": {"height_A": 0.0, "neighbours_A": {"Ag": [1.93, 1.93, 1.93, 2.35, 2.36]}, "next_atom_beyond_those_A": 3.11, "Voronoi_volume_A3": 11.6, "Bader_charge_e": -0.2}, "over_the_lowest_form_eV": {"r²SCAN": 0.12}}], "lowest_form_over_the_lowest_state_of_H_here_eV": {"r²SCAN": 0.0, "PBEsol": 0.0, "RPBE": 0.0}, "main_hops": [{"hop": 1, "between_forms": ["A", "C"], "atoms_that_move_A": [["H", 1.71]], "H_at_the_top": {"height_A": 0.03, "neighbours_A": {"Ag": [1.82, 1.83, 1.84]}, "next_atom_beyond_those_A": 3.13, "Voronoi_volume_A3": 13.4, "Bader_charge_e": -0.2}, "top_over_its_two_ends_eV": {"r²SCAN": [0.04, 0.02]}, "top_over_the_lowest_form_eV": {"r²SCAN": 0.04}}, {"hop": 2, "between_forms": ["E", "E"], "atoms_that_move_A": [["H", 0.61]], "H_at_the_top": {"height_A": 0.56, "neighbours_A": {"Ag": [1.92, 2.07, 2.2, 2.22, 2.25]}, "next_atom_beyond_those_A": 2.61, "Voronoi_volume_A3": 10.8, "Bader_charge_e": -0.22}, "top_over_its_two_ends_eV": {"r²SCAN": [0.0, 0.0]}, "top_over_the_lowest_form_eV": {"r²SCAN": 0.06}}, {"hop": 3, "between_forms": ["D", "E"], "atoms_that_move_A": [["H", 2.75]], "H_at_the_top": {"height_A": 1.07, "neighbours_A": {"Ag": [1.85, 1.88, 1.93]}, "next_atom_beyond_those_A": 2.59, "Voronoi_volume_A3": 12.1, "Bader_charge_e": -0.2}, "top_over_its_two_ends_eV": {"r²SCAN": [0.05, 0.03]}, "top_over_the_lowest_form_eV": {"r²SCAN": 0.09}}, {"hop": 4, "between_forms": ["B", "A"], "atoms_that_move_A": [["H", 3.04]], "H_at_the_top": {"height_A": 0.87, "neighbours_A": {"Ag": [1.87, 1.89, 1.9]}, "next_atom_beyond_those_A": 2.61, "Voronoi_volume_A3": 11.9, "Bader_charge_e": -0.2}, "top_over_its_two_ends_eV": {"r²SCAN": [0.13, 0.13]}, "top_over_the_lowest_form_eV": {"r²SCAN": 0.13}}, {"hop": 5, "between_forms": ["C", "F"], "atoms_that_move_A": [["H", 1.4]], "H_at_the_top": {"height_A": 0.01, "neighbours_A": {"Ag": [1.85, 1.86]}, "next_atom_beyond_those_A": 2.38, "Voronoi_volume_A3": 11.9, "Bader_charge_e": -0.19}, "top_over_its_two_ends_eV": {"r²SCAN": [0.14, 0.05]}, "top_over_the_lowest_form_eV": {"r²SCAN": 0.16}}, {"hop": 6, "between_forms": ["B", "F"], "atoms_that_move_A": [["H", 2.08]], "H_at_the_top": {"height_A": 0.01, "neighbours_A": {"Ag": [1.87, 1.94, 1.95]}, "next_atom_beyond_those_A": 2.54, "Voronoi_volume_A3": 11.9, "Bader_charge_e": -0.19}, "top_over_its_two_ends_eV": {"r²SCAN": [0.17, 0.05]}, "top_over_the_lowest_form_eV": {"r²SCAN": 0.17}}], "lowest_route_along_[001]": {"hops_in_a_repeat": 3, "repeat_A": {"[001]": 4.11, "[1-30]": 0.0}, "highest_hop": 3, "migration_barrier_eV": {"r²SCAN": 0.09, "PBEsol": 0.12, "RPBE": 0.09}}, "lowest_route_along_[1-30]": {"hops_in_a_repeat": 4, "repeat_A": {"[001]": 4.11, "[1-30]": 6.49}, "highest_hop": 6, "migration_barrier_eV": {"r²SCAN": 0.17, "PBEsol": 0.16, "RPBE": 0.17}}}], "result": {"in the perfect crystal": {"carried_in_r²SCAN_by": "H as an interstitial", "activation_energy_eV": {"r²SCAN": 0.18, "PBEsol": 0.25, "RPBE": 0.14}}, "along [001]": {"carried_in_r²SCAN_by": "H as an interstitial", "activation_energy_eV": {"r²SCAN": 0.09, "PBEsol": 0.12, "RPBE": 0.09}}, "along [1-30]": {"carried_in_r²SCAN_by": "H as an interstitial", "activation_energy_eV": {"r²SCAN": 0.17, "PBEsol": 0.16, "RPBE": 0.17}}, "segregation_energy_eV_negative_if_bound": {"r²SCAN": -0.21, "PBEsol": -0.2, "RPBE": -0.19}, "easiest_top_over_the_lowest_state_in_the_perfect_crystal_eV": {"r²SCAN": -0.12, "PBEsol": -0.08, "RPBE": -0.1}, "easiest_direction_less_the_perfect_crystal_eV": {"r²SCAN": -0.09, "PBEsol": -0.13, "RPBE": -0.05}, "agreement": "In r²SCAN and PBEsol the activation energy is lower along the boundary. In RPBE the difference is within 0.05 eV of zero. They span 0.08 eV, or 62% of the largest.", "with_the_segregation_energy_counted": {"about": "That difference plus the segregation energy is the change in the activation energy of the flux of H, while it's dilute and in equilibrium with the perfect crystal. A strongly bound one soon fills its sites, and then gains less.", "easiest_direction_less_the_perfect_crystal_eV": {"r²SCAN": -0.3, "PBEsol": -0.33, "RPBE": -0.24}, "agreement": "The methods agree on the sign. In r²SCAN, PBEsol and RPBE that flux has a lower activation energy along the boundary. They span 0.09 eV, or 27% of the largest."}, "log10_rates": {"about": "The common logarithm of (kT/h) exp(−E/kT), per second, with that activation energy as E. The prefactor is assumed, and entropies and correlation are left out, so it may be off by a few powers of ten.", "at_100_C": {"easiest direction": {"r²SCAN": 11.7, "PBEsol": 11.3, "RPBE": 11.7, "spread": 0.4}, "perfect crystal": {"r²SCAN": 10.5, "PBEsol": 9.5, "RPBE": 11.0, "spread": 1.5}}, "at_400_C": {"easiest direction": {"r²SCAN": 12.5, "PBEsol": 12.2, "RPBE": 12.5, "spread": 0.3}, "perfect crystal": {"r²SCAN": 11.8, "PBEsol": 11.3, "RPBE": 12.1, "spread": 0.8}}}}, "structures": {"of": "H as an interstitial, at the boundary, relaxed in r²SCAN", "cell_A": [[8.2101, 6.4907, 0.0], [-8.2101, 6.4907, 0.0], [0.0, 0.0, 26.7494]], "boundary_at_z_A": 13.37, "symbols": "Ag Ag Ag Ag Ag Ag Ag Ag Ag Ag Ag Ag Ag Ag Ag Ag Ag Ag Ag Ag Ag Ag Ag Ag Ag Ag Ag Ag Ag Ag Ag Ag Ag Ag Ag Ag Ag Ag Ag Ag Ag Ag Ag Ag Ag Ag Ag Ag Ag Ag Ag Ag Ag Ag Ag Ag Ag Ag Ag Ag Ag Ag Ag Ag Ag Ag Ag Ag Ag Ag Ag Ag Ag Ag Ag Ag Ag Ag Ag Ag Ag Ag Ag Ag Ag Ag Ag Ag Ag Ag Ag Ag Ag Ag Ag Ag Ag Ag Ag Ag Ag Ag Ag Ag Ag Ag Ag Ag Ag Ag Ag Ag Ag Ag Ag Ag Ag Ag Ag Ag Ag Ag Ag Ag Ag Ag Ag Ag Ag Ag Ag Ag Ag Ag Ag Ag Ag Ag Ag Ag Ag Ag Ag Ag Ag Ag Ag Ag Ag Ag Ag Ag Ag Ag Ag Ag Ag Ag Ag Ag H", "lowest_form_A": [[-3.08, 10.75, 0.0], [-1.03, 8.63, 0.0], [-3.08, 6.84, 1.32], [-1.03, 11.35, 1.8], [-1.03, 11.35, 24.95], [-3.08, 6.84, 25.42], [1.03, 4.26, 0.0], [3.08, 2.14, 0.0], [1.03, 0.36, 1.32], [3.08, 4.86, 1.8], [3.08, 4.86, 24.95], [1.03, 0.36, 25.42], [1.03, 10.75, 0.0], [3.08, 8.63, 0.0], [1.03, 6.84, 1.32], [3.08, 11.35, 1.8], [3.08, 11.35, 24.95], [1.03, 6.84, 25.42], [5.13, 10.75, 0.0], [7.18, 8.63, 0.0], [5.13, 6.84, 1.32], [7.18, 11.35, 1.8], [7.18, 11.35, 24.95], [5.13, 6.84, 25.42], [-3.08, 9.4, 2.42], [-1.03, 7.5, 3.12], [-3.08, 11.98, 3.78], [-1.03, 10.06, 4.41], [-3.08, 8.12, 5.04], [-1.02, 12.65, 5.71], [-3.08, 10.71, 6.36], [-1.03, 8.76, 7.0], [-3.08, 6.81, 7.65], [-1.02, 11.35, 8.32], [-3.07, 9.4, 8.95], [-1.03, 7.49, 9.59], [-3.08, 11.98, 10.23], [-1.03, 10.07, 10.95], [-3.08, 8.12, 11.57], [-1.04, 12.63, 12.05], [-1.01, 8.7, 13.37], [-2.99, 10.79, 13.36], [-1.04, 12.63, 14.7], [-3.08, 8.12, 15.18], [-1.04, 10.07, 15.8], [-3.08, 11.98, 16.52], [-1.03, 7.49, 17.16], [-3.08, 9.41, 17.79], [-1.02, 11.35, 18.43], [-3.08, 6.81, 19.1], [-1.03, 8.76, 19.75], [-3.08, 10.71, 20.38], [-1.02, 12.66, 21.03], [-3.08, 8.12, 21.7], [-1.03, 10.06, 22.34], [-3.08, 11.98, 22.97], [-1.03, 7.5, 23.63], [-3.08, 9.4, 24.32], [1.03, 2.91, 2.42], [3.08, 1.0, 3.12], [1.03, 5.49, 3.78], [3.08, 3.57, 4.41], [1.03, 1.62, 5.04], [3.08, 6.16, 5.72], [1.02, 4.22, 6.36], [3.08, 2.27, 7.0], [1.02, 0.32, 7.65], [3.08, 4.87, 8.31], [1.02, 2.91, 8.95], [3.08, 0.98, 9.58], [1.02, 5.49, 10.22], [3.08, 3.55, 10.9], [1.02, 1.62, 11.57], [3.08, 6.15, 12.03], [3.08, 2.2, 13.37], [0.94, 4.31, 13.4], [3.08, 6.16, 14.72], [1.02, 1.62, 15.18], [3.08, 3.55, 15.84], [1.02, 5.49, 16.52], [3.08, 0.98, 17.16], [1.02, 2.92, 17.79], [3.08, 4.87, 18.43], [1.03, 0.32, 19.1], [3.08, 2.27, 19.75], [1.03, 4.22, 20.38], [3.08, 6.17, 21.03], [1.03, 1.63, 21.7], [3.08, 3.57, 22.34], [1.03, 5.49, 22.96], [3.08, 1.0, 23.63], [1.03, 2.91, 24.32], [1.02, 9.4, 2.42], [3.08, 7.49, 3.12], [1.03, 11.98, 3.78], [3.08, 10.06, 4.41], [1.03, 8.12, 5.04], [3.08, 12.65, 5.72], [1.02, 10.7, 6.36], [3.08, 8.76, 7.01], [1.02, 6.82, 7.64], [3.08, 11.35, 8.32], [1.02, 9.41, 8.96], [3.08, 7.48, 9.59], [1.02, 11.97, 10.25], [3.08, 10.07, 10.94], [1.03, 8.13, 11.56], [3.08, 12.62, 12.05], [3.08, 8.75, 13.37], [1.02, 10.85, 13.37], [3.08, 12.62, 14.7], [1.03, 8.13, 15.19], [3.08, 10.07, 15.81], [1.02, 11.97, 16.49], [3.08, 7.49, 17.16], [1.02, 9.41, 17.79], [3.08, 11.35, 18.43], [1.02, 6.82, 19.11], [3.08, 8.76, 19.74], [1.03, 10.71, 20.39], [3.08, 12.66, 21.03], [1.03, 8.12, 21.7], [3.08, 10.06, 22.34], [1.03, 11.98, 22.97], [3.08, 7.5, 23.63], [1.03, 9.4, 24.33], [5.13, 9.4, 2.42], [7.18, 7.5, 3.12], [5.13, 11.98, 3.78], [7.18, 10.06, 4.41], [5.13, 8.12, 5.04], [7.18, 12.65, 5.71], [5.13, 10.7, 6.36], [7.18, 8.76, 7.0], [5.13, 6.82, 7.64], [7.18, 11.35, 8.31], [5.14, 9.41, 8.96], [7.18, 7.49, 9.58], [5.13, 11.97, 10.25], [7.19, 10.07, 10.95], [5.12, 8.13, 11.56], [7.19, 12.63, 12.05], [7.17, 8.71, 13.37], [5.14, 10.85, 13.37], [7.19, 12.63, 14.7], [5.13, 8.13, 15.18], [7.19, 10.07, 15.8], [5.13, 11.97, 16.5], [7.18, 7.49, 17.16], [5.14, 9.41, 17.79], [7.18, 11.35, 18.43], [5.13, 6.82, 19.11], [7.18, 8.76, 19.75], [5.13, 10.71, 20.39], [7.18, 12.66, 21.04], [5.13, 8.12, 21.7], [7.18, 10.06, 22.34], [5.13, 11.98, 22.97], [7.18, 7.5, 23.63], [5.13, 9.4, 24.33], [2.86, 4.84, 13.38]], "top_of_the_easiest_route_A": [[-3.08, 10.75, 0.0], [-1.03, 8.63, 0.0], [-3.08, 6.84, 1.32], [-1.03, 11.35, 1.8], [-1.03, 11.35, 24.95], [-3.08, 6.84, 25.42], [1.03, 4.26, 0.0], [3.08, 2.14, 0.0], [1.03, 0.36, 1.32], [3.08, 4.86, 1.8], [3.08, 4.86, 24.95], [1.03, 0.36, 25.42], [1.03, 10.75, 0.0], [3.08, 8.63, 0.0], [1.03, 6.84, 1.32], [3.08, 11.35, 1.8], [3.08, 11.35, 24.95], [1.03, 6.84, 25.42], [5.13, 10.75, 0.0], [7.18, 8.63, 0.0], [5.13, 6.84, 1.32], [7.18, 11.35, 1.8], [7.18, 11.35, 24.95], [5.13, 6.84, 25.42], [-3.08, 9.4, 2.42], [-1.03, 7.5, 3.12], [-3.08, 11.98, 3.78], [-1.03, 10.06, 4.41], [-3.08, 8.12, 5.04], [-1.03, 12.66, 5.72], [-3.08, 10.71, 6.36], [-1.03, 8.77, 7.0], [-3.08, 6.82, 7.65], [-1.03, 11.36, 8.32], [-3.08, 9.41, 8.96], [-1.02, 7.5, 9.57], [-3.09, 11.98, 10.24], [-1.04, 10.07, 10.94], [-3.09, 8.12, 11.57], [-1.05, 12.64, 12.04], [-1.04, 8.71, 13.38], [-3.09, 10.84, 13.37], [-0.99, 12.6, 14.69], [-3.08, 8.14, 15.19], [-1.01, 10.06, 15.8], [-3.07, 11.95, 16.49], [-1.03, 7.48, 17.16], [-3.07, 9.4, 17.79], [-1.03, 11.34, 18.44], [-3.08, 6.81, 19.11], [-1.02, 8.75, 19.74], [-3.08, 10.7, 20.39], [-1.03, 12.65, 21.04], [-3.07, 8.11, 21.71], [-1.03, 10.06, 22.34], [-3.08, 11.98, 22.97], [-1.03, 7.49, 23.63], [-3.08, 9.4, 24.33], [1.02, 2.91, 2.42], [3.08, 1.01, 3.12], [1.03, 5.49, 3.78], [3.08, 3.57, 4.41], [1.02, 1.63, 5.04], [3.08, 6.17, 5.71], [1.02, 4.22, 6.36], [3.08, 2.28, 7.0], [1.02, 0.33, 7.65], [3.08, 4.86, 8.31], [1.02, 2.92, 8.96], [3.07, 1.0, 9.57], [1.03, 5.5, 10.23], [3.07, 3.58, 10.95], [1.02, 1.64, 11.56], [3.07, 6.14, 12.04], [3.07, 2.24, 13.37], [1.01, 4.35, 13.39], [3.08, 6.12, 14.7], [1.03, 1.62, 15.18], [3.07, 3.57, 15.81], [1.02, 5.47, 16.5], [3.08, 1.0, 17.18], [1.02, 2.91, 17.8], [3.08, 4.86, 18.42], [1.02, 0.32, 19.11], [3.08, 2.27, 19.75], [1.02, 4.21, 20.38], [3.08, 6.16, 21.03], [1.03, 1.62, 21.71], [3.08, 3.57, 22.34], [1.03, 5.49, 22.97], [3.08, 1.0, 23.63], [1.03, 2.91, 24.33], [1.02, 9.4, 2.42], [3.08, 7.5, 3.12], [1.02, 11.98, 3.78], [3.08, 10.06, 4.41], [1.03, 8.12, 5.04], [3.08, 12.66, 5.71], [1.02, 10.71, 6.36], [3.08, 8.77, 7.0], [1.02, 6.82, 7.64], [3.08, 11.36, 8.32], [1.02, 9.41, 8.95], [3.08, 7.49, 9.58], [1.01, 11.97, 10.24], [3.07, 10.07, 10.93], [1.03, 8.14, 11.57], [3.05, 12.65, 12.03], [3.09, 8.7, 13.38], [0.94, 10.82, 13.24], [3.05, 12.66, 14.7], [1.02, 8.11, 15.16], [3.06, 10.04, 15.84], [1.02, 11.98, 16.53], [3.08, 7.48, 17.16], [1.03, 9.4, 17.78], [3.08, 11.35, 18.44], [1.03, 6.8, 19.09], [3.08, 8.75, 19.75], [1.03, 10.7, 20.39], [3.08, 12.65, 21.04], [1.03, 8.11, 21.7], [3.08, 10.06, 22.34], [1.03, 11.98, 22.97], [3.08, 7.49, 23.63], [1.03, 9.4, 24.32], [5.13, 9.4, 2.42], [7.18, 7.5, 3.12], [5.13, 11.98, 3.78], [7.18, 10.06, 4.41], [5.13, 8.12, 5.04], [7.18, 12.66, 5.71], [5.13, 10.71, 6.36], [7.18, 8.77, 7.0], [5.13, 6.82, 7.65], [7.18, 11.36, 8.32], [5.13, 9.42, 8.95], [7.18, 7.49, 9.58], [5.13, 11.99, 10.25], [7.19, 10.08, 10.95], [5.13, 8.12, 11.55], [7.22, 12.66, 12.03], [7.19, 8.71, 13.38], [5.21, 10.82, 13.08], [7.17, 12.61, 14.69], [5.14, 8.07, 15.18], [7.2, 10.05, 15.81], [5.14, 11.99, 16.53], [7.18, 7.47, 17.16], [5.13, 9.4, 17.79], [7.18, 11.34, 18.43], [5.13, 6.8, 19.1], [7.18, 8.76, 19.75], [5.13, 10.7, 20.39], [7.18, 12.65, 21.03], [5.13, 8.11, 21.7], [7.18, 10.06, 22.34], [5.13, 11.98, 22.97], [7.18, 7.49, 23.63], [5.13, 9.4, 24.32], [-4.28, 4.56, 14.44]]}, "run_times": ["search for forms and paths on the learned potential PET-MAD, 12 runs (108 to 161 atoms): 2 to 1,206 s each on 8 vCPUs (AMD EPYC, Intel Xeon).", "search for forms and paths on the learned potential PET-MAD (161 atoms): 1,585 s on 16 vCPUs (Intel Xeon).", "r²SCAN relaxations of forms, paths and saddles in the DFT code, 21 runs (160 to 161 atoms): 81 to 879 s each on 16 vCPUs (AMD EPYC).", "r²SCAN single point, with a search for lower electronic states, in the DFT code, 3 runs (160 to 161 atoms): 50 to 52 s each on one H100.", "r²SCAN single point, with a search for lower electronic states, in the DFT code, 14 runs (109 to 161 atoms): 34 to 50 s each on one H200.", "PBEsol stresses of the perfect crystal, for its lattice, in the DFT code (1 atoms): 7 s on 16 vCPUs (AMD EPYC).", "PBEsol single point, with a search for lower electronic states, in the DFT code, 4 runs (109 to 160 atoms): 89 to 479 s each on 16 vCPUs (AMD EPYC).", "RPBE stresses of the perfect crystal, for its lattice, in the DFT code (1 atoms): 5 s on 16 vCPUs (AMD EPYC).", "RPBE single point, with a search for lower electronic states, in the DFT code, 4 runs (109 to 160 atoms): 92 to 606 s each on 16 vCPUs (AMD EPYC).", "PBEsol single point, with a search for lower electronic states, in the DFT code, 6 runs (108 to 161 atoms): 28 to 32 s each on one H200.", "PBEsol single point, with a search for lower electronic states, in the DFT code, 3 runs (108 to 161 atoms): 22 to 32 s each on one H100.", "RPBE single point, with a search for lower electronic states, in the DFT code, 8 runs (108 to 161 atoms): 14 to 33 s each on one H200.", "RPBE single point, with a search for lower electronic states, in the DFT code (161 atoms): 33 s on one H100.", "r²SCAN single point, with a search for lower electronic states, in the DFT code (160 atoms): 531 s on 32 vCPUs (AMD EPYC).", "r²SCAN relaxations of forms, paths and saddles in the DFT code, 3 runs (108 to 109 atoms): 125 to 373 s each on 8 vCPUs (AMD EPYC).", "r²SCAN single point, with a search for lower electronic states, in the DFT code, 2 runs (108 atoms): 171 to 172 s each on 16 vCPUs (AMD EPYC)."]}